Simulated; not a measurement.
{"material": "F-43m BeS(110) on Pnma MoO₃(100)", "family": "junctions of semiconductors and insulators", "design": {"substrate": "MoO3", "film": "BeS", "fit": 1}, "method": "One abrupt interface between two stoichiometric slabs in vacuum, at 0 K, with the film strained to the substrate. Each crystal was relaxed beforehand in r²SCAN+rVV10 in VASP. The learned potential PET-MAD ranked its faces and endings, and with D3 chose the arrangement, and but for a ferromagnet set the film's thinning and inner displacements and each slab's far face, which DFT holds as they are. r²SCAN+rVV10 in our DFT code (PAW, 480 eV, dipole correction) relaxed up to 6 Å on each side of the interface, and the same atoms of each slab alone, for up to three pairs of endings. The values are those of the pair with the highest work of separation less what its two cuts cost in the potential. Band edges are those of the unstrained bulk crystals in HSE06, plus any spin–orbit shift from r²SCAN in VASP, lined up by the atoms' potentials in each slab's middle, and followed to the interface along any field there.", "check_against_measurements": {"summary": "The valence offsets were compared with published measurements on 103 pairs, whatever face was measured, and the conduction offsets on 40, many of them derived from measured gaps. They were 0.91 and 0.93 eV off (root mean square). Half of the valence offsets were within 0.38 eV, but 19 missed by over 1 eV, and the worst by 3.9 eV. Sorted afterwards, those with a face that is said to be made neutral by a partly filled plane, or with a warning of a field, did no better than predicting no change, and those with a gap of over 6 eV were about 1.2 eV off. The work and the dipole are unchecked. About a fifth of the library was added after this comparison: most of its magnets, ordered alloys and semimetals, every crystal of over 24 atoms, and those with Pr, Nd or a noble gas.", "properties": {"valence offset": {"bar": "missed, with a mean error in a change of 0.92 eV, against a bar of 0.35 and 1.76 for predicting no change", "least_change_taken_as_resolved": "0.95 eV"}, "conduction offset": {"bar": "missed, with a mean error in a change of 0.70 eV, against a bar of 0.35 and 1.42 for predicting no change", "least_change_taken_as_resolved": "0.95 eV"}}}, "known_limit": "Our DFT code often warns that a k-mesh, which is shifted off Γ, lacks the crystal's symmetry. For 107 bulk crystals with that warning, the HSE06 gaps were within 0.1 eV of VASP's. Its effect on the slabs is untested.", "warnings": ["Nothing tests whether the two crystals would react, or whether this interface could be grown. Other faces, endings or oxygen contents can give very different values."], "caution": "Some of these results are doubtful; see the notes after them.", "substrate": {"formula": "MoO3", "space_group": "Pnma", "lattice_lengths_A": [13.616, 3.687, 3.901], "face": "(100)", "cells_in_the_ending": 1, "outer_planes_before_relaxing": "O, MoO at 1.8 Å, O at 2.2 Å", "hse06_gap_eV": 3.2, "spin_orbit_coupling_included": true, "bare_ionisation_energy_eV": 9.53, "bare_electron_affinity_eV": 6.32}, "film": {"formula": "BeS", "space_group": "F-43m", "lattice_lengths_A": [4.865, 4.865, 4.865], "face": "(110)", "cells_in_the_ending": 1, "outer_planes_before_relaxing": "BeS, BeS at 1.7 Å", "hse06_gap_eV": 4.08, "spin_orbit_coupling_included": false, "bare_ionisation_energy_eV": 7.25, "bare_electron_affinity_eV": 3.17}, "fit": "5 cells of BeS(110) on 6 of MoO₃(100), with [1-1-1] along [021], in 86.3 Å² and 254 atoms; the film is strained by +4.2% and −1.0% in the plane and −0.7% along its normal", "values": {"valence_offset_eV": 2.35, "conduction_offset_eV": 3.22, "work_of_separation_J_per_m2": 0.09, "shortest_distance_across_A": 1.67, "interface_dipole_eV": 0.07, "alignment": "staggered (type II), with the lower conduction edge in MoO₃ and the higher valence edge in BeS"}, "standard_errors": {}, "definitions": {"valence_offset_eV": "The film's valence edge less the substrate's.", "conduction_offset_eV": "The film's conduction edge less the substrate's.", "work_of_separation_J_per_m2": "The energy to part the interface into two relaxed slabs, with the film still strained.", "shortest_distance_across_A": "The shortest distance between an atom of the substrate and one of the film.", "interface_dipole_eV": "How far joining raises the film's levels against the substrate's, from where a common vacuum level puts them."}, "search": ["the learned potential PET-MAD, with D3's dispersion, relaxed 32 placings, and has a work of separation of 0.20 J/m² for this one", "MoO₃ ends, before relaxing and in one cell of its face, in O, MoO at 1.8 Å, O at 2.2 Å", "BeS ends, before relaxing and in one cell of its face, in BeS, BeS at 1.7 Å"], "other_endings": [], "bonding": "shortest distance across 1.67 Å (Be–O, the film's atom first); contacts within 1.17 times their covalent radii and 0.7 Å of both atoms' shortest: Be–O 4.6 per nm² at 1.67–1.73 Å", "structure": {"cell_A": [[7.374, 3.901, 0.0], [-7.374, 7.803, 0.0], [0.0, 0.0, 51.84]], "symbols": "O Mo O O O O Mo O O Mo O O O O Mo O O Mo O O O O Mo O O Mo O O O O Mo O O Mo O O O O Mo O O Mo O O O O Mo O O Mo O O O O Mo O O Mo O O O O Mo O O Mo O O O O Mo O O Mo O O O O Mo O O Mo O O O O Mo O O Mo O O O O Mo O O Mo O O O O Mo O O Mo O O O O Mo O O Mo O O O O Mo O O Mo O O O O Mo O O Mo O O O O Mo O O Mo O O O O Mo O Be S Be S Be S Be S Be S Be S Be S Be S Be S Be S Be S Be S Be S Be S Be S Be S Be S Be S Be S Be S Be S Be S Be S Be S Be S Be S Be S Be S Be S Be S Be S Be S Be S Be S Be S Be S Be S Be S Be S Be S Be S Be S Be S Be S Be S Be S Be S Be S Be S Be S Be S Be S Be S Be S Be S", "substrate_atoms": 144, "positions_from_the_learned_potential_A": [[-2.77, 4.01, 6.63], [-2.77, 4.18, 8.29], [-2.77, 5.92, 8.5], [-0.93, 3.89, 8.83], [-2.77, 7.8, 10.66], [-0.93, 5.78, 10.96], [-0.92, 7.51, 11.19], [-0.92, 7.67, 12.86], [-2.77, 5.72, 13.45], [-2.77, 5.55, 15.12], [-2.77, 7.72, 15.34], [-0.92, 5.85, 15.65], [-2.77, 5.85, 17.47], [-0.92, 3.98, 17.78], [-0.92, 6.15, 18.0], [-0.92, 5.99, 19.67], [-2.77, 4.04, 20.26], [-2.79, 4.19, 21.92], [-2.76, 5.93, 22.18], [-0.92, 3.93, 22.52], [-2.74, 7.86, 24.48], [-0.95, 5.93, 24.88], [-0.92, 7.65, 25.02], [-0.96, 8.07, 26.71], [-2.77, 7.92, 6.63], [-2.77, 8.09, 8.29], [-2.77, 9.82, 8.5], [-0.93, 7.79, 8.83], [4.6, 3.9, 10.66], [-0.93, 9.68, 10.96], [6.45, 3.61, 11.19], [6.45, 3.77, 12.86], [-2.77, 9.62, 13.45], [-2.77, 9.45, 15.12], [4.61, 3.82, 15.34], [-0.92, 9.75, 15.65], [-2.77, 9.75, 17.47], [-0.92, 7.89, 17.78], [-0.92, 10.05, 18.0], [-0.92, 9.89, 19.67], [-2.77, 7.94, 20.26], [-2.73, 8.09, 21.92], [-2.73, 9.82, 22.19], [-0.9, 7.79, 22.55], [4.58, 3.9, 24.7], [-0.91, 9.78, 24.65], [6.55, 3.71, 24.8], [7.15, 3.9, 26.41], [-6.45, 7.92, 6.63], [-6.45, 8.09, 8.29], [0.92, 2.02, 8.5], [-4.61, 7.79, 8.83], [0.92, 3.9, 10.66], [2.76, 1.88, 10.96], [2.76, 3.61, 11.19], [2.77, 3.77, 12.86], [0.92, 1.82, 13.45], [0.92, 1.65, 15.12], [0.92, 3.82, 15.34], [2.77, 1.95, 15.65], [0.92, 1.95, 17.47], [-4.61, 7.89, 17.78], [2.77, 2.25, 18.0], [2.77, 2.08, 19.67], [-6.45, 7.94, 20.26], [-6.46, 8.09, 21.92], [0.9, 2.02, 22.16], [-4.57, 7.79, 22.49], [0.89, 3.93, 24.44], [2.74, 1.9, 24.53], [2.74, 3.55, 24.96], [2.41, 3.5, 26.67], [0.92, 4.01, 6.63], [0.92, 4.18, 8.29], [0.92, 5.92, 8.5], [2.76, 3.89, 8.83], [0.92, 7.8, 10.66], [2.76, 5.78, 10.96], [2.76, 7.51, 11.19], [2.77, 7.67, 12.86], [0.92, 5.72, 13.45], [0.92, 5.55, 15.12], [0.92, 7.72, 15.34], [2.77, 5.85, 15.65], [0.92, 5.85, 17.47], [2.77, 3.98, 17.78], [2.77, 6.15, 18.0], [2.77, 5.99, 19.67], [0.92, 4.04, 20.26], [0.93, 4.2, 21.91], [0.93, 5.93, 22.17], [2.77, 3.86, 22.48], [0.97, 7.8, 24.57], [2.71, 5.69, 24.36], [2.82, 7.34, 24.81], [3.18, 7.02, 26.47], [0.92, 7.92, 6.63], [0.92, 8.09, 8.29], [0.92, 9.82, 8.5], [2.76, 7.79, 8.83], [-6.46, 7.8, 10.66], [-4.61, 5.78, 10.96], [-4.61, 7.51, 11.19], [-4.61, 7.67, 12.86], [0.92, 9.62, 13.45], [0.92, 9.45, 15.12], [-6.45, 7.72, 15.34], [-4.61, 5.85, 15.65], [0.92, 9.75, 17.47], [2.77, 7.89, 17.78], [-4.61, 6.15, 18.0], [-4.61, 5.99, 19.67], [0.92, 7.94, 20.26], [0.91, 8.09, 21.91], [0.89, 9.83, 22.14], [2.72, 7.82, 22.5], [-6.43, 7.76, 24.09], [-4.54, 5.68, 24.78], [-4.62, 7.42, 24.73], [-5.02, 7.82, 26.3], [4.61, 4.01, 6.63], [4.61, 4.18, 8.29], [4.6, 5.92, 8.5], [6.45, 3.89, 8.83], [-2.77, 3.9, 10.66], [-0.93, 1.88, 10.96], [-0.92, 3.61, 11.19], [-0.92, 3.77, 12.86], [4.61, 5.72, 13.45], [4.61, 5.55, 15.12], [-2.77, 3.82, 15.34], [-0.92, 1.95, 15.65], [4.61, 5.85, 17.47], [6.45, 3.98, 17.78], [-0.92, 2.25, 18.0], [-0.92, 2.08, 19.67], [4.61, 4.04, 20.26], [4.58, 4.18, 21.91], [4.58, 5.92, 22.16], [6.4, 3.94, 22.56], [-2.81, 3.87, 24.19], [-0.93, 1.9, 24.69], [-0.96, 3.66, 24.8], [-1.29, 3.93, 26.42], [-0.33, 0.47, 44.73], [-3.39, 7.91, 45.21], [-4.45, 8.5, 43.49], [-6.3, 7.51, 43.45], [-0.03, 0.31, 41.73], [-3.36, 7.9, 41.75], [-4.45, 8.5, 40.05], [-6.3, 7.51, 40.05], [-0.02, 0.31, 38.34], [-3.35, 7.9, 38.34], [-4.45, 8.5, 36.63], [-6.3, 7.51, 36.63], [-0.02, 0.31, 34.92], [-3.35, 7.9, 34.92], [-4.45, 8.5, 33.21], [-6.3, 7.51, 33.21], [-0.04, 0.32, 31.49], [-3.37, 7.89, 31.55], [-4.5, 8.53, 29.83], [-6.36, 7.54, 29.77], [7.08, 4.2, 28.07], [-3.32, 7.87, 28.31], [-3.28, 5.94, 44.73], [1.03, 5.57, 45.21], [-0.03, 6.16, 43.49], [-1.87, 5.16, 43.45], [-2.98, 5.77, 41.73], [1.07, 5.56, 41.75], [-0.02, 6.16, 40.05], [-1.88, 5.16, 40.05], [-2.97, 5.77, 38.34], [1.07, 5.55, 38.34], [-0.02, 6.16, 36.63], [-1.88, 5.16, 36.63], [-2.97, 5.77, 34.92], [1.07, 5.55, 34.92], [-0.02, 6.16, 33.21], [-1.88, 5.16, 33.21], [-2.98, 5.77, 31.52], [1.08, 5.56, 31.52], [0.01, 6.16, 29.77], [-1.85, 5.13, 29.83], [-3.29, 5.91, 28.61], [1.01, 5.63, 28.08], [1.14, 3.6, 44.73], [5.46, 3.23, 45.21], [4.4, 3.82, 43.49], [2.55, 2.82, 43.45], [1.45, 3.43, 41.73], [5.49, 3.22, 41.75], [4.4, 3.82, 40.05], [2.55, 2.82, 40.05], [1.45, 3.43, 38.34], [5.5, 3.21, 38.34], [4.4, 3.82, 36.63], [2.55, 2.82, 36.63], [1.45, 3.43, 34.92], [5.5, 3.21, 34.92], [4.4, 3.82, 33.21], [2.55, 2.82, 33.21], [1.44, 3.44, 31.5], [5.49, 3.22, 31.54], [4.39, 3.8, 29.79], [2.53, 2.85, 29.82], [1.5, 3.6, 28.08], [5.38, 3.07, 28.18], [-1.81, 9.06, 44.73], [2.51, 8.69, 45.21], [1.45, 9.28, 43.49], [-0.4, 8.29, 43.45], [-1.5, 8.89, 41.73], [2.54, 8.68, 41.75], [1.45, 9.28, 40.05], [-0.4, 8.29, 40.05], [-1.5, 8.89, 38.34], [2.55, 8.68, 38.34], [1.45, 9.28, 36.63], [-0.4, 8.29, 36.63], [-1.5, 8.89, 34.92], [2.55, 8.68, 34.92], [1.45, 9.28, 33.21], [-0.4, 8.29, 33.21], [-1.52, 8.9, 31.5], [2.55, 8.68, 31.55], [1.39, 9.34, 29.88], [-0.4, 8.27, 29.85], [-1.53, 8.81, 28.15], [2.39, 8.86, 28.2], [2.62, 6.72, 44.73], [-0.44, 2.45, 45.21], [-1.5, 3.04, 43.49], [4.03, 5.94, 43.45], [2.92, 6.55, 41.73], [-0.41, 2.44, 41.75], [-1.5, 3.04, 40.05], [4.02, 5.94, 40.05], [2.93, 6.55, 38.34], [-0.4, 2.43, 38.34], [-1.5, 3.04, 36.63], [4.02, 5.94, 36.63], [2.93, 6.55, 34.92], [-0.4, 2.43, 34.92], [-1.5, 3.04, 33.21], [4.02, 5.94, 33.21], [2.94, 6.54, 31.45], [-0.41, 2.44, 31.54], [-1.47, 3.0, 29.76], [4.02, 5.97, 29.69], [2.7, 6.82, 28.09], [-0.26, 2.39, 28.21]], "relaxed_positions_A": [[-2.77, 4.01, 6.63], [-2.77, 4.18, 8.29], [-2.77, 5.92, 8.5], [-0.93, 3.89, 8.83], [-2.77, 7.8, 10.66], [-0.93, 5.78, 10.96], [-0.92, 7.51, 11.19], [-0.92, 7.67, 12.86], [-2.77, 5.72, 13.45], [-2.77, 5.55, 15.12], [-2.77, 7.72, 15.34], [-0.92, 5.85, 15.65], [-2.77, 5.85, 17.47], [-0.92, 3.98, 17.78], [-0.92, 6.15, 18.0], [-0.92, 5.99, 19.67], [-2.77, 4.04, 20.26], [-2.78, 4.19, 21.92], [-2.75, 5.94, 22.15], [-0.92, 3.95, 22.48], [-2.75, 7.85, 24.36], [-0.94, 5.93, 24.8], [-0.91, 7.66, 24.92], [-0.98, 8.07, 26.61], [-2.77, 7.92, 6.63], [-2.77, 8.09, 8.29], [-2.77, 9.82, 8.5], [-0.93, 7.79, 8.83], [4.6, 3.9, 10.66], [-0.93, 9.68, 10.96], [6.45, 3.61, 11.19], [6.45, 3.77, 12.86], [-2.77, 9.62, 13.45], [-2.77, 9.45, 15.12], [4.61, 3.82, 15.34], [-0.92, 9.75, 15.65], [-2.77, 9.75, 17.47], [-0.92, 7.89, 17.78], [-0.92, 10.05, 18.0], [-0.92, 9.89, 19.67], [-2.77, 7.94, 20.26], [-2.73, 8.08, 21.93], [-2.72, 9.83, 22.16], [-0.89, 7.81, 22.58], [4.59, 3.91, 24.62], [-0.9, 9.77, 24.6], [6.56, 3.71, 24.79], [7.15, 3.85, 26.4], [-6.45, 7.92, 6.63], [-6.45, 8.09, 8.29], [0.92, 2.02, 8.5], [-4.61, 7.79, 8.83], [0.92, 3.9, 10.66], [2.76, 1.88, 10.96], [2.76, 3.61, 11.19], [2.77, 3.77, 12.86], [0.92, 1.82, 13.45], [0.92, 1.65, 15.12], [0.92, 3.82, 15.34], [2.77, 1.95, 15.65], [0.92, 1.95, 17.47], [-4.61, 7.89, 17.78], [2.77, 2.25, 18.0], [2.77, 2.08, 19.67], [-6.45, 7.94, 20.26], [-6.45, 8.1, 21.92], [0.91, 2.04, 22.14], [-4.57, 7.83, 22.45], [0.9, 3.93, 24.29], [2.74, 1.9, 24.48], [2.74, 3.57, 24.86], [2.42, 3.56, 26.56], [0.92, 4.01, 6.63], [0.92, 4.18, 8.29], [0.92, 5.92, 8.5], [2.76, 3.89, 8.83], [0.92, 7.8, 10.66], [2.76, 5.78, 10.96], [2.76, 7.51, 11.19], [2.77, 7.67, 12.86], [0.92, 5.72, 13.45], [0.92, 5.55, 15.12], [0.92, 7.72, 15.34], [2.77, 5.85, 15.65], [0.92, 5.85, 17.47], [2.77, 3.98, 17.78], [2.77, 6.15, 18.0], [2.77, 5.99, 19.67], [0.92, 4.04, 20.26], [0.93, 4.18, 21.92], [0.94, 5.93, 22.15], [2.78, 3.88, 22.5], [0.98, 7.8, 24.5], [2.72, 5.7, 24.36], [2.83, 7.38, 24.8], [3.19, 7.07, 26.45], [0.92, 7.92, 6.63], [0.92, 8.09, 8.29], [0.92, 9.82, 8.5], [2.76, 7.79, 8.83], [-6.46, 7.8, 10.66], [-4.61, 5.78, 10.96], [-4.61, 7.51, 11.19], [-4.61, 7.67, 12.86], [0.92, 9.62, 13.45], [0.92, 9.45, 15.12], [-6.45, 7.72, 15.34], [-4.61, 5.85, 15.65], [0.92, 9.75, 17.47], [2.77, 7.89, 17.78], [-4.61, 6.15, 18.0], [-4.61, 5.99, 19.67], [0.92, 7.94, 20.26], [0.92, 8.08, 21.92], [0.9, 9.83, 22.12], [2.74, 7.84, 22.49], [-6.41, 7.75, 24.07], [-4.53, 5.68, 24.77], [-4.61, 7.43, 24.7], [-4.97, 7.82, 26.29], [4.61, 4.01, 6.63], [4.61, 4.18, 8.29], [4.6, 5.92, 8.5], [6.45, 3.89, 8.83], [-2.77, 3.9, 10.66], [-0.93, 1.88, 10.96], [-0.92, 3.61, 11.19], [-0.92, 3.77, 12.86], [4.61, 5.72, 13.45], [4.61, 5.55, 15.12], [-2.77, 3.82, 15.34], [-0.92, 1.95, 15.65], [4.61, 5.85, 17.47], [6.45, 3.98, 17.78], [-0.92, 2.25, 18.0], [-0.92, 2.08, 19.67], [4.61, 4.04, 20.26], [4.59, 4.18, 21.92], [4.59, 5.93, 22.13], [6.42, 3.96, 22.54], [-2.78, 3.86, 24.17], [-0.9, 1.9, 24.68], [-0.94, 3.67, 24.76], [-1.22, 3.94, 26.39], [-0.38, 0.5, 44.68], [-3.44, 7.94, 45.16], [-4.5, 8.53, 43.44], [-6.34, 7.54, 43.4], [-0.08, 0.34, 41.68], [-3.4, 7.93, 41.7], [-4.5, 8.53, 40.0], [-6.35, 7.54, 40.0], [-0.07, 0.34, 38.29], [-3.4, 7.93, 38.29], [-4.5, 8.53, 36.58], [-6.35, 7.54, 36.58], [-0.07, 0.34, 34.87], [-3.4, 7.93, 34.87], [-4.5, 8.53, 33.16], [-6.35, 7.54, 33.16], [-0.09, 0.34, 31.45], [-3.41, 7.92, 31.48], [-4.54, 8.56, 29.77], [-6.39, 7.56, 29.72], [7.08, 4.19, 28.03], [-3.34, 7.87, 28.24], [-3.33, 5.97, 44.68], [0.98, 5.6, 45.16], [-0.08, 6.19, 43.44], [-1.92, 5.2, 43.4], [-3.03, 5.8, 41.68], [1.02, 5.59, 41.7], [-0.07, 6.19, 40.0], [-1.92, 5.2, 40.0], [-3.02, 5.8, 38.29], [1.03, 5.59, 38.29], [-0.07, 6.19, 36.58], [-1.92, 5.2, 36.58], [-3.02, 5.8, 34.87], [1.03, 5.59, 34.87], [-0.07, 6.19, 33.16], [-1.92, 5.2, 33.16], [-3.02, 5.79, 31.48], [1.05, 5.59, 31.46], [-0.02, 6.19, 29.72], [-1.87, 5.15, 29.77], [-3.31, 5.9, 28.56], [1.0, 5.66, 27.99], [1.1, 3.63, 44.68], [5.41, 3.26, 45.16], [4.35, 3.85, 43.44], [2.5, 2.86, 43.4], [1.4, 3.46, 41.68], [5.44, 3.25, 41.7], [4.35, 3.85, 40.0], [2.5, 2.85, 40.0], [1.4, 3.46, 38.29], [5.45, 3.24, 38.29], [4.35, 3.85, 36.58], [2.5, 2.85, 36.58], [1.4, 3.46, 34.87], [5.45, 3.24, 34.87], [4.35, 3.85, 33.16], [2.5, 2.85, 33.16], [1.4, 3.47, 31.45], [5.44, 3.25, 31.47], [4.36, 3.82, 29.74], [2.5, 2.87, 29.75], [1.52, 3.65, 28.0], [5.33, 3.08, 28.09], [-1.85, 9.09, 44.68], [2.46, 8.72, 45.16], [1.4, 9.31, 43.44], [-0.45, 8.32, 43.4], [-1.55, 8.92, 41.68], [2.5, 8.71, 41.7], [1.4, 9.31, 40.0], [-0.45, 8.32, 40.0], [-1.55, 8.92, 38.29], [2.5, 8.71, 38.29], [1.4, 9.31, 36.58], [-0.45, 8.32, 36.58], [-1.55, 8.92, 34.87], [2.5, 8.71, 34.87], [1.4, 9.31, 33.16], [-0.45, 8.32, 33.16], [-1.56, 8.92, 31.45], [2.51, 8.71, 31.48], [1.36, 9.35, 29.82], [-0.43, 8.29, 29.78], [-1.53, 8.82, 28.06], [2.36, 8.9, 28.12], [2.57, 6.75, 44.68], [-0.49, 2.48, 45.16], [-1.55, 3.07, 43.44], [3.98, 5.98, 43.4], [2.87, 6.58, 41.68], [-0.45, 2.47, 41.7], [-1.55, 3.07, 40.0], [3.98, 5.98, 40.0], [2.88, 6.58, 38.29], [-0.45, 2.46, 38.29], [-1.55, 3.07, 36.58], [3.98, 5.98, 36.58], [2.88, 6.58, 34.87], [-0.45, 2.46, 34.87], [-1.55, 3.07, 33.16], [3.98, 5.98, 33.16], [2.91, 6.57, 31.41], [-0.45, 2.46, 31.48], [-1.51, 3.03, 29.72], [4.0, 5.99, 29.63], [2.7, 6.83, 28.08], [-0.24, 2.39, 28.16]], "largest_force_eV_per_A": 0.078}, "notes_on_the_results": {"warnings": ["The joined cell has next to no gap in r²SCAN, so the offsets depend on how the states there are filled."]}, "run_times": ["structure search with the learned potential PET-MAD and D3 (254 atoms): 662 s on 16 vCPUs (AMD EPYC).", "r²SCAN+rVV10 potentials and edges of a bulk crystal in our DFT code, 2 runs (2 to 16 atoms): 4 to 6 s each on 16 vCPUs (AMD EPYC).", "HSE06 band edges of a bulk crystal in our DFT code, 2 runs (2 to 16 atoms): 6 to 13 s each on 16 vCPUs (AMD EPYC, Intel Xeon).", "r²SCAN+rVV10 relaxation of a slab in our DFT code, 3 runs (110 to 254 atoms): 50 to 521 s each on 16 vCPUs (AMD EPYC, Intel Xeon).", "r²SCAN+rVV10 single point of a slab in our DFT code, 3 runs (110 to 254 atoms): 27 to 248 s each on 16 vCPUs (AMD EPYC)."]}